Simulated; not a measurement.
{"property": "how strain changes a point defect's energies", "host": "polar Hf0.5Zr0.5O2 with its cations ordered", "formula": "HfZrO4", "defect": "Au on a site of Hf", "symbol": "Au_Hf", "method": "Plane-wave PAW DFT, in a supercell of 144 sites with one k-point away from Γ, Gaussian smearing of 0.01 eV and no symmetry, at 0 K and without vibrations, dispersion or spin–orbit coupling. Each charge starts from its own lowest site, structure and spin, which a search of many sites, rebonded shapes and random moves had found in r²SCAN and HSE06, without strain. HSE06 relaxed the atoms to 0.005 eV/Å without strain, and to 0.01 at each strain of the series. DD-r²SCAN and r²SCAN each moved the atoms again, without strain. Each method has its own lattice and elastic constants, and its cutoff's middle is 510 eV in HSE06, 570 eV in DD-r²SCAN and 570 eV in r²SCAN. DD-r²SCAN is a dielectric-dependent global hybrid on r²SCAN, whose 20.5% of exact exchange is the inverse of r²SCAN's optical permittivity. Each relaxed cell was searched for lower electronic states, with an open shell's net spin held. A strained one starts from the unstrained structure and magnetic order, so another form may come lower under strain. Dipoles come from the stress less the perfect supercell's, averaged over the defect's own symmetry. Charged formation energies have Kumagai and Oba's correction, with r²SCAN's static permittivity and its slope in the strain. Their dipoles take the band edge's own slope, in place of the program's estimated offset.", "known_error": "Against measurements, and as a share of their mean size, HSE06 missed the volumes of 12 dopants in Si, Ge, GaAs and diamond by 20% on average, the pressure shifts of 16 levels in Si, Ge, GaAs and InP by 19%, and the traceless dipoles of 6 defects in Si and diamond by 26%, with every clear sign right. Most of those levels' shifts are largely the band's own. No other host was checked, and so no oxide or nitride.", "definitions": "Strain and stress are positive in tension. The conventional cell's a lies along x and its b in the plane of x and y, and tensors are listed as xx, yy, zz, yz, xz and xy. The elastic dipole is minus the formation energy's slope in the strain, with the atoms' chemical potentials fixed. The relaxation volume is that energy's slope in the pressure, where 1 Å³ is 6.24 meV/GPa. It's the crystal's change of volume at a fixed number of sites. An atom's listed neighbours are only its nearest, and may leave out bonds that are over about a tenth longer. A charged defect's values depend on where its electrons go, and have the Fermi level tied to the valence band's top unless they name the conduction band. Where a strain splits either edge, dipoles and slopes take its mean, while the series takes the highest valence state and the lowest conduction one. Under biaxial strain the crystal is a film on the named plane with a free face, and under uniaxial stress a bar along the named direction with free sides, both by linear elasticity. The values hold only for the printed form and its copies under the host's symmetry. Any form on an unlike site or along an unlike bond wasn't strained, though it can lie close in energy and have slopes of the other sign.", "notes": ["By the search it can also take the charge -5, -3 and -2, at which it wasn't strained.", "All the methods share a supercell and k-point that needn't have the host's symmetry. Where an unpaired electron has nearly equal orbitals to choose from, that can pick one or turn the dipole."], "host_crystal": {"space_group": "Pc", "a_b_c_Å": {"HSE06": [5.256, 5.046, 5.072], "DD-r²SCAN": [5.242, 5.034, 5.059], "r²SCAN": [5.265, 5.051, 5.078]}, "β_in_HSE06_degrees": 90.2, "volume_per_atom_Å3": {"HSE06": 11.21, "DD-r²SCAN": 11.13, "r²SCAN": 11.25}, "bulk_modulus_GPa": {"HSE06": 215, "DD-r²SCAN": 227, "r²SCAN": 214}, "elastic_constants_in_HSE06_GPa": {"C11": 370, "C12": 141, "C13": 105, "C22": 415, "C23": 132, "C25": 3, "C33": 406, "C35": 3, "C44": 95, "C46": -2, "C55": 88, "C66": 130}, "band_gap_eV": {"HSE06": 5.63, "DD-r²SCAN": 6.36, "r²SCAN": 4.47}, "gap_under_pressure_meV_per_GPa": {"HSE06": 10.9, "DD-r²SCAN": 13.5, "r²SCAN": 13.0}, "dipole_to_add_per_unit_charge_for_the_conduction_band_in_HSE06_eV": [-0.3, 3.6, 4.3, 0.0, 0.6, 0.0]}, "states": [{"charge": 1, "net_spin_μB": 0, "structure_in_HSE06": {"point_group_within_0.1_Å": "1", "in_words": "One Au has 6 O at 1.97 to 2.04 Å, and lies 0.35 Å from a site of Hf, which in the perfect crystal has 7 neighbours at a mean 2.15 Å. The host's other largest moves are O by 0.33 Å.", "nearest_atoms_Å": ["Au 0.00 0.00 0.00", "O 1.52 0.93 -0.84", "O 0.22 0.94 1.72", "O 1.05 -1.35 1.02", "O -1.05 1.49 -0.88", "O -1.50 -1.03 0.92", "O 0.61 -1.26 -1.48", "O -2.06 -1.26 -1.63"]}, "Bader_charges_and_volumes_in_HSE06": "Au +1.76 e and 12.0 Å³; the perfect host's Hf +2.78 e and 9.7 Å³; the perfect host's O -1.38 e and 11.9 Å³; the perfect host's Zr +2.74 e and 9.8 Å³", "elastic_dipole_eV": {"HSE06": [9.0, -0.4, 3.5, 5.0, 2.9, 1.7], "DD-r²SCAN": [8.2, -0.8, 3.0, 5.1, 2.9, 1.7], "r²SCAN": [8.0, 0.2, 3.3, 4.7, 2.3, 1.7]}, "relaxation_volume_Å3": {"HSE06": 3.3, "DD-r²SCAN": 2.6, "r²SCAN": 3.1}, "relaxation_volume_with_the_Fermi_level_at_the_conduction_band_Å3": {"HSE06": 5.0, "DD-r²SCAN": 4.8, "r²SCAN": 5.1}, "slopes_of_the_formation_energy": {"meV_per_%_of_biaxial_strain": {"(0 0 1)": {"HSE06": -66, "DD-r²SCAN": -57, "r²SCAN": -62}}, "meV_per_%_of_strain_under_uniaxial_stress": {"[1 0 0]": {"HSE06": -86, "DD-r²SCAN": -80, "r²SCAN": -74}}}}, {"charge": 0, "net_spin_μB": 1, "structure_in_HSE06": {"point_group_within_0.04_Å": "1", "in_words": "One Au has 4 O at 1.99 to 2.04 Å and 1 O at 2.19 Å, and lies 0.29 Å from a site of Hf, which in the perfect crystal has 7 neighbours at a mean 2.15 Å. The host's other largest moves are O by 0.42 Å. The largest moments, in μB, are 0.42 on O and 0.34 on Au.", "nearest_atoms_Å": ["Au 0.00 0.00 0.00", "O -0.98 -1.50 -0.88", "O 1.59 -0.83 -0.89", "O -1.47 1.04 0.96", "O 1.11 1.40 0.98", "O 0.41 -0.83 1.99"]}, "Bader_charges_and_volumes_in_HSE06": "Au +1.47 e and 13.7 Å³", "elastic_dipole_eV": {"HSE06": [2.1, -1.0, 4.0, -5.5, 1.1, 1.7], "DD-r²SCAN": [2.1, -1.3, 3.7, -5.5, 1.1, 2.1], "r²SCAN": [2.4, -0.7, 4.2, -5.0, 0.9, 1.5]}, "relaxation_volume_Å3": {"HSE06": 1.4, "DD-r²SCAN": 1.2, "r²SCAN": 1.6}, "slopes_of_the_formation_energy": {"meV_per_%_of_biaxial_strain": {"(0 0 1)": {"HSE06": 13, "DD-r²SCAN": 15, "r²SCAN": 9}}, "meV_per_%_of_strain_under_uniaxial_stress": {"[1 0 0]": {"HSE06": -17, "DD-r²SCAN": -18, "r²SCAN": -19}}}}, {"charge": -1, "net_spin_μB": 0, "structure_in_HSE06": {"point_group_within_0.1_Å": "1", "in_words": "One Au has 4 O at 1.99 to 2.06 Å, and lies 0.27 Å from a site of Hf, which in the perfect crystal has 7 neighbours at a mean 2.15 Å. The host's other largest moves are O by 0.84 Å, O by 0.37 Å and O by 0.37 Å.", "nearest_atoms_Å": ["Au 0.00 0.00 0.00", "O -0.99 -1.48 -0.88", "O 1.60 -0.81 -0.88", "O 1.11 1.39 1.01", "O -1.48 1.05 0.97", "O 0.38 -0.73 2.45", "O 1.20 1.76 -1.61", "O 1.82 -0.71 4.45"]}, "Bader_charges_and_volumes_in_HSE06": "Au +1.28 e and 15.0 Å³", "elastic_dipole_eV": {"HSE06": [0.1, -2.4, 6.2, -7.7, 2.2, 2.1], "DD-r²SCAN": [0.2, -3.0, 5.7, -7.7, 2.4, 2.3], "r²SCAN": [0.3, -2.5, 6.0, -7.1, 2.1, 2.2]}, "relaxation_volume_Å3": {"HSE06": 1.1, "DD-r²SCAN": 0.8, "r²SCAN": 1.1}, "relaxation_volume_with_the_Fermi_level_at_the_conduction_band_Å3": {"HSE06": -0.7, "DD-r²SCAN": -1.3, "r²SCAN": -1.0}, "slopes_of_the_formation_energy": {"meV_per_%_of_biaxial_strain": {"(0 0 1)": {"HSE06": 60, "DD-r²SCAN": 62, "r²SCAN": 58}}, "meV_per_%_of_strain_under_uniaxial_stress": {"[1 0 0]": {"HSE06": 2, "DD-r²SCAN": -1, "r²SCAN": 0}}}}], "levels": [{"transition": "(+1/0)", "above_the_valence_band_eV": {"HSE06": 1.34, "DD-r²SCAN": 1.56, "r²SCAN": 0.69}, "growth_of_its_distance_from_the_valence_band_meV_per_GPa": {"HSE06": -12, "DD-r²SCAN": -9, "r²SCAN": -9}, "growth_of_its_distance_from_the_conduction_band_meV_per_GPa": {"HSE06": 23, "DD-r²SCAN": 23, "r²SCAN": 22}}, {"transition": "(0/-1)", "above_the_valence_band_eV": {"HSE06": 1.48, "DD-r²SCAN": 1.83, "r²SCAN": 0.9}, "growth_of_its_distance_from_the_valence_band_meV_per_GPa": {"HSE06": -2, "DD-r²SCAN": -2, "r²SCAN": -3}, "growth_of_its_distance_from_the_conduction_band_meV_per_GPa": {"HSE06": 13, "DD-r²SCAN": 16, "r²SCAN": 16}}], "agreement_of_the_methods": "Each of the defect's volumes and slopes has 3 methods. Of the 13 that aren't close to zero, they agree on every sign, and their range is a median 19% of the largest size. They agree on the order of the charges' volumes.", "series_in_HSE06": {"hydrostatic_pressure": {"volume_change_%": [-1.5, 0.0, 1.5], "pressure_GPa": [3.38, 0.0, -3.06], "band_gap_eV": [5.668, 5.627, 5.598], "charge_+1": {"change_in_formation_energy_meV": [60, 0, -80], "the_same_at_the_conduction_band_meV": [101, 0, -108], "mean_distance_from_Au_to_its_6_nearest_O_Å": [2.001, 2.004, 2.008]}, "charge_0": {"change_in_formation_energy_meV": [26, 0, -29], "mean_distance_from_Au_to_its_5_nearest_O_Å": [2.045, 2.052, 2.059]}, "charge_-1": {"change_in_formation_energy_meV": [17, 0, -20], "mean_distance_from_Au_to_its_4_nearest_O_Å": [2.013, 2.022, 2.032]}, "(+1/0)_above_the_valence_band_eV": [1.302, 1.336, 1.387], "(0/-1)_above_the_valence_band_eV": [1.475, 1.484, 1.492]}, "biaxial_strain_on_(0 0 1)": {"strain_%": [-2.0, -1.0, 0.0, 1.0, 2.0], "stress_GPa": [-10.21, -4.89, 0.0, 4.36, 8.01], "volume_change_per_unit_strain": 1.42, "band_gap_eV": [5.648, 5.638, 5.627, 5.625, 5.643], "rise_of_the_valence_top_beyond_its_mean_slope_meV": [0, -1, 0, -4, -19], "charge_+1": {"change_in_formation_energy_meV": [86, 54, 0, -86, -214], "the_same_at_the_conduction_band_meV": [107, 65, 0, -88, -197], "mean_distance_from_Au_to_its_6_nearest_O_Å": [1.998, 2.002, 2.004, 2.005, 2.006]}, "charge_0": {"change_in_formation_energy_meV": [-56, -20, 0, 8, 8], "mean_distance_from_Au_to_its_5_nearest_O_Å": [2.039, 2.045, 2.052, 2.058, 2.064]}, "charge_-1": {"change_in_formation_energy_meV": [-170, -72, 0, 57, 110], "mean_distance_from_Au_to_its_4_nearest_O_Å": [2.002, 2.012, 2.022, 2.032, 2.042]}, "(+1/0)_above_the_valence_band_eV": [1.194, 1.263, 1.336, 1.43, 1.558], "(0/-1)_above_the_valence_band_eV": [1.37, 1.432, 1.484, 1.533, 1.586]}, "uniaxial_stress_along_[1 0 0]": {"strain_%": [-1.0, 0.0, 1.0], "stress_GPa": [-3.24, 0.0, 2.98], "volume_change_per_unit_strain": 0.55, "band_gap_eV": [5.607, 5.627, 5.648], "charge_+1": {"change_in_formation_energy_meV": [80, 0, -94], "the_same_at_the_conduction_band_meV": [61, 0, -73], "mean_distance_from_Au_to_its_6_nearest_O_Å": [2.005, 2.004, 2.003]}, "charge_0": {"change_in_formation_energy_meV": [16, 0, -19], "mean_distance_from_Au_to_its_5_nearest_O_Å": [2.05, 2.052, 2.054]}, "charge_-1": {"change_in_formation_energy_meV": [-4, 0, 0], "mean_distance_from_Au_to_its_4_nearest_O_Å": [2.019, 2.022, 2.025]}, "(+1/0)_above_the_valence_band_eV": [1.272, 1.336, 1.412], "(0/-1)_above_the_valence_band_eV": [1.464, 1.484, 1.502]}}, "run_times": ["HSE06 relaxation and search for lower states of the perfect supercell, in the DFT code (144 atoms): 38 s on one H100.", "HSE06 relaxation and search for lower states, in the DFT code, 3 runs (144 atoms): 38 to 42 s each on one H200.", "HSE06 relaxations and searches for lower states under strain of the perfect supercell, in the DFT code, 2 runs (144 atoms): 71 to 140 s each on one H200.", "HSE06 relaxations and searches for lower states under strain of the perfect supercell, in the DFT code (144 atoms): 72 s on one H100.", "HSE06 relaxations and searches for lower states under strain, in the DFT code, 3 runs (144 atoms): 231 to 309 s each on one H200.", "DD-r²SCAN relaxation and search for lower states of the perfect supercell, in the DFT code (144 atoms): 51 s on one H100.", "DD-r²SCAN relaxation and search for lower states, in the DFT code, 3 runs (144 atoms): 49 to 62 s each on one H200.", "r²SCAN relaxation and search for lower states of the perfect supercell, in the DFT code (144 atoms): 185 s on 8 vCPUs (AMD EPYC).", "r²SCAN relaxation and search for lower states, in the DFT code, 3 runs (144 atoms): 244 to 463 s each on 8 vCPUs (AMD EPYC)."]}